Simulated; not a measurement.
{"formula": "Ta4NbSe10", "space_group": "R3m", "property": "Bader charges", "method": {"name": "r²SCAN+rVV10, with Bader's analysis of the density", "program": "our DFT code", "known_error": "In our tests on over 100 crystals, our DFT code's and VASP's mean charges of an element differed by 0.01 e in the median, and by about 0.3 e at most, in perchlorates, where our DFT code's match a calculation with all the electrons."}, "notes": ["Sites are numbered by element in the order of the structure's list, and are given only where an element's atoms differ by 0.05 e or more.", "A Bader charge is not an oxidation state: in a salt it's usually smaller, and in an alloy it also counts how the atoms share the space.", "Our own script averages the atoms' charges, and gives any maximum of the density on a bond between two like atoms of a non-metal or metalloid to those atoms.", "Electrons between the atoms, as in an electride, count as an atom's unless the density has a maximum there.", "The values leave out spin–orbit coupling.", "The remaining notes are on the crystal's structure and ground state.", "r²SCAN+rVV10 can give a metal moments that are too large, or that the real one lacks, and can choose the wrong order."], "caution": "The crystal's structure or ground state is in some doubt; see the notes after the results.", "structure": {"cell": {"a": 3.458, "c": 97.292}, "sites": [["Ta", "3a", 0, 0, 0], ["Ta", "3a", 0, 0, 0.1999], ["Ta", "3a", 0, 0, 0.4], ["Ta", "3a", 0, 0, 0.6], ["Nb", "3a", 0, 0, 0.8], ["Se", "3a", 0, 0, 0.0496], ["Se", "3a", 0, 0, 0.0838], ["Se", "3a", 0, 0, 0.2495], ["Se", "3a", 0, 0, 0.2838], ["Se", "3a", 0, 0, 0.4495], ["Se", "3a", 0, 0, 0.4839], ["Se", "3a", 0, 0, 0.6496], ["Se", "3a", 0, 0, 0.6838], ["Se", "3a", 0, 0, 0.8495], ["Se", "3a", 0, 0, 0.8837]], "relaxed_in": "r²SCAN+rVV10", "starting_structure": "a guess, made by putting other elements into another crystal's structure, and relaxing or resizing it with learned potentials"}, "values": {"mean_charges_e": {"Ta": 1.64, "Nb": 1.52, "Se": -0.81}, "charges_of_unlike_sites_e": {"Se1": -0.82, "Se2": -0.82, "Se3": -0.82, "Se4": -0.82, "Se5": -0.76, "Se6": -0.76, "Se7": -0.82, "Se8": -0.82, "Se9": -0.82, "Se10": -0.82}, "mean_basin_volumes_Å3": {"Ta": 14.0, "Nb": 13.9, "Se": 26.6}}, "ground_state": {"method": "r²SCAN+rVV10", "program": "our DFT code", "energy_above_hull_meV_per_atom": 1, "magnetic_order": "ferromagnetic", "kind_of_order_is_decided_in_this_method": false}, "notes_on_the_results": {"notes": ["The remaining notes are on the crystal's structure and ground state.", "The magnetic order is undecided, since the lowest states are too close to rank with confidence."]}, "run_times": {"this_property": ["Our DFT code, r²SCAN+rVV10 single point with Bader charges (15 atoms, 392 k-points, spin-polarised): 2.1 min on 16 vCPUs (AMD EPYC)."]}}